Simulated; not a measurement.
{"reaction": "Hf(CH3O)4 + OH → Hf(CH3O)3(HCHO) + H2O", "what": "Abstraction in the gas: OH takes H from C.", "about": "One reaction of two uncharged molecules in the gas. The first is a precursor for atomic layer or chemical vapour deposition, a fragment of one or the product of its earlier exchanges, and the other a co-reactant, etchant, by-product or radical that it may meet. Such reactions run where doses overlap, and are only analogues of those on a surface. The reaction was listed by rule, so the same pair may react faster in another way, and its molecules may never have been made. Each is taken as a monomer, though some, such as BH3 and many of Al's, dimerise. Formulas show which atoms are joined, and no multiple bonds.", "method": {"program": "PySCF 2.15.1, in Gaussian basis sets with density fitting. Elements beyond Kr have scalar-relativistic core potentials, and lighter ones no relativity.", "search": "The learned potential OrbMol-v2 searched each molecule's shapes, conformers and spins. It sought the path from random guesses with the bonds half made, and by drawing the free molecules together, and followed each saddle down on both sides. Isomers of one complex are taken to interconvert freely.", "structures": "The lowest few forms of each molecule and the lowest path's saddles were relaxed in ωB97X-D3(BJ), in def2-TZVP with def2-SVP on C and H. So were that path's intermediates, and the reactants' complex and the deepest one where the potential binds them by over 34 kJ/mol, in one whole spin. That functional also gave the harmonic vibrations (by finite differences), the dipoles, the Mayer bond orders and the Hirshfeld charges, whose free atoms are spherical, spin-restricted Hartree–Fock ones.", "energies": "Single points on those structures in def2-TZVPD, with no counterpoise correction. ωB97M-V is the main method, and each molecule has the spin that is lowest in it. Open shells are unrestricted, and so is a singlet saddle, pair's complex or molecule with a partly filled d shell, where ωB97X-D3(BJ) finds that lower. Those states were tested for stability only in that functional, from which the others start. The d⁰ molecules of Cr, Ru and Os were tested too, unless a doubt says otherwise, but are taken as open shells only where all four functionals prefer that by 8 kJ/mol or more, since exact exchange favours it. Other singlet molecules are restricted and untested. r²SCAN has no exact exchange, and usually puts barriers too low. Spin–orbit coupling is left out, but for the levels of free O, OH and halogen atoms, which are from separate first-order PBE0 runs in our DFT code.", "thermal_terms": "Ideal gases at 1 bar, of rigid rotors with unscaled harmonic vibrations, each in one conformer. The entropy of modes under about 100 cm⁻¹ is damped by Grimme's formula. All the methods share these terms.", "rates": "Transition-state theory from the free reactants over each saddle, with Eckart's tunnelling. That is in series with their meeting, as hard spheres 5 Å across, and with the products' parting, by detailed balance with such a meeting (or for a single product, with its falling apart at kT/h). They're forward rates, in the limit of high pressure, with any complex in a steady state. An error of 10 kJ/mol changes one eightfold at 300 °C. The shared entropies' error can be tenfold too, and isn't in the spread."}, "known_errors": ["Against measurements on small molecules, ωB97M-V missed three of our five marks. Its reaction enthalpies are off by 7 kJ/mol on average (8%) in 27 cases with no transition metal, which passed, and by 20 (24%) in 14 with one, which missed. Its 16 rates of abstraction are off threefold on average, which passed. Its 12 other rates are off twentyfold, and their changes between like cases by 106%, which missed. The worst are its only two of transition metals: Ti(NMe2)4 with NH3 is ten million times too slow, for no known reason, and Fe(CO)4 with H2, which changes spin, 20,000 times too fast. Its 20 activation energies are off by 7 kJ/mol (42%), which missed. In that order CCSD(T), which lacks that Ti case, is off by 6%, 16%, elevenfold, eightfold and 21%. Four more cases have no calculated rate. Nearly all the rates are of silanes and germanes, and none is of Mo, W, Ru, Rh or Ir, nor of an exchange between centres, a silylation, an addition to an oxo or a transfer of O.", "In 47 random cases with a rate, most of them small, a separate search from other random starts gave one over ten times higher in 1 (2%), by 300,000 times, and over ten times lower in 2.", "DFT refines only the potential's lowest saddle for a stage, unless that fails. "], "molecules": {"Hf(CH3O)4": {"spin": "singlet", "reacting_bonds": ["C–H 1.10 Å, order 0.98"], "charges_e": ["Hf +0.88", "C -0.03"], "dipole_D": 0.02, "symmetry_number": 12}, "OH": {"spin": "doublet", "dipole_D": 1.75, "symmetry_number": 1}, "Hf(CH3O)3(HCHO)": {"spin": "doublet", "charges_e": ["Hf +0.89"], "dipole_D": 1.38, "symmetry_number": 1}, "H2O": {"spin": "singlet", "reacting_bonds": ["O–H 0.96 Å, order 1.00"], "dipole_D": 2.05, "symmetry_number": 2}}, "reaction_enthalpy_at_298_K_kJ_mol": {"ωB97M-V": -97.4, "PW6B95-D3(BJ)": -98.9, "PBE0-D3(BJ)": -100.1, "r²SCAN-D4": -105.5, "range": "8.1 kJ/mol, 8% of their mean size", "signs": "agree"}, "of_which_zero_point_kJ_mol": -5.0, "reaction_entropy_at_298_K_J_mol_K": 42.6, "ωB97M-V_reaction_free_energy_at_1_bar_kJ_mol": {"100 °C": -113.5, "200 °C": -118.2, "300 °C": -123.0, "400 °C": -127.9}, "paths": [{"whole_spin": "doublet", "tries": 88, "path": "The lowest found. A lower one may exist.", "stages": [{"no_barrier": "On the potential the free reactants can fall together into the products' complex with no barrier. ωB97X-D3(BJ) single points at 19 places on that approach, from +3 to -149 kJ/mol over those molecules in their lowest spins, show none over 4 kJ/mol, though one between two of them wouldn't show, and that functional and basis tend to bind more than ωB97M-V does."}], "lowest_complexes_found": [{"what": "the products' complex", "enthalpy_over_the_free_reactants_at_298_K_kJ_mol": {"ωB97M-V": -151.0, "PW6B95-D3(BJ)": -146.0, "PBE0-D3(BJ)": -149.8, "r²SCAN-D4": -162.0, "range": "16.0 kJ/mol, 11% of their mean size", "signs": "agree"}, "entropy_at_298_K_J_mol_K": -134.3, "parting": ["C–H 2.17 Å, order 0.14"], "forming": ["O–H 0.98 Å, order 0.91"], "other_bonds_between_the_two": ["Hf–O 2.39 Å, order 0.33"], "charge_on_the_first_reactants_atoms_e": 0.03, "spin_on_them": 0.97}, {"what": "the reactants' complex", "enthalpy_over_the_free_reactants_at_298_K_kJ_mol": {"ωB97M-V": -96.4, "PW6B95-D3(BJ)": -93.4, "PBE0-D3(BJ)": -92.2, "r²SCAN-D4": -107.8, "range": "15.6 kJ/mol, 16% of their mean size", "signs": "agree"}, "entropy_at_298_K_J_mol_K": -127.0, "parting": ["C–H 1.11 Å, order 0.90"], "forming": ["O–H 2.41 Å, order 0.00"], "other_bonds_between_the_two": ["Hf–O 2.00 Å, order 0.96"], "charge_on_the_first_reactants_atoms_e": 0.26, "spin_on_them": 0.99}]}], "rates": {"no_saddle": "The methods enter only by the reaction's free energy, so their agreement says nothing of the rate's error.", "°C": [100, 200, 300, 400], "log10_rate_constant_cm3_per_molecule_and_s": {"hard spheres": [-9.3, -9.2, -9.2, -9.1]}, "ωB97M-V_log10_chance_per_collision": [0.0, 0.0, 0.0, 0.0], "ωB97M-V_limited_at_300_°C_by": "the reactants' meeting, so this is only a ceiling, and the need to line up can make the real rate far lower"}, "run_times": ["search over shapes, conformers and spins, with the learned potential OrbMol-v2, 4 runs (2 to 21 atoms): 9 to 87 s each on 4 vCPUs (AMD EPYC, Intel Xeon).", "ωB97X-D3(BJ) relaxations and vibrations, and single points in four functionals, in PySCF, 2 runs (20 to 21 atoms): 1,650 to 3,802 s each on 8 vCPUs (AMD EPYC, Intel Xeon).", "ωB97X-D3(BJ) relaxations and vibrations, and single points in four functionals, in PySCF, 2 runs (2 to 3 atoms): 7 to 18 s each on 4 vCPUs (AMD EPYC).", "search for a reaction's path, with the learned potential OrbMol-v2 (23 atoms): 550 s on 16 vCPUs (Intel Xeon).", "ωB97X-D3(BJ) single points along a path, in PySCF (23 atoms): 2,465 s on 16 vCPUs (AMD EPYC).", "ωB97X-D3(BJ) relaxation of a complex, its vibrations, and single points in four functionals, in PySCF, 2 runs (23 atoms): 2,722 to 5,602 s each on 16 vCPUs (AMD EPYC, Intel Xeon)."]}